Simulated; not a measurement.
{"formula": "AlPS4", "space_group": "P2_1/c", "property": "band gap", "method": {"name": "HSE06, without phonons or spin–orbit coupling, but for the values that name the coupling", "program": "dft", "known_error": "In our tests on 150 semiconductors to which it gave 1 to 4 eV, HSE06 missed the measured gap by 0.3 eV on average, and was up to about 1 eV too narrow in ionic ones."}, "notes": ["HSE06's band edges were sought on its k-mesh, at points where the ground state's bands lie at or near their edges, and where its own levels pointed to a narrower gap. So a place that symmetry doesn't fix is usually taken from those bands, and is only rough.", "Coordinates of k are in the reciprocal axes of the conventional cell."], "structure": {"cell": {"a": 8.266, "b": 7.828, "c": 11.798, "beta": 133.36}, "sites": [["Al", "4e", 0.12, 0.032, 0.3854], ["P", "4e", 0.1389, 0.24, 0.6504], ["S", "4e", 0.2009, 0.7321, 0.9916], ["S", "4e", 0.2423, 0.2319, 0.0352], ["S", "4e", 0.2498, 0.0187, 0.7778], ["S", "4e", 0.2755, 0.0424, 0.2855]], "relaxed_in": "r²SCAN+rVV10", "starting_structure": "a guess, made by putting other elements into another crystal's structure, and relaxing or resizing it with learned potentials"}, "values": {"band_gap_eV": 3.43, "gap_type": "indirect, but nearly direct", "valence_top_at": "zone-boundary point k = (0.5, 0, 0)", "conduction_bottom_at": "near k = (0.24, 0, 0.06)", "least_direct_gap_eV": 3.45, "least_direct_gap_at": "zone-boundary point k = (0.5, 0, 0)", "band_gap_with_spin_orbit_eV": 3.43}, "ground_state": {"method": "r²SCAN+rVV10", "program": "dft", "energy_above_hull_meV_per_atom": 0, "band_gap_eV": 2.69, "magnetic_order": "none"}, "notes_on_the_results": {"notes": ["At their nearest, the two edges' k-points lie 0.24 Å⁻¹ apart.", "Spin–orbit coupling doesn't change the gap in r²SCAN on this structure, and so is taken not to change HSE06's."]}, "run_times": {"this_property": ["HSE06 single point with band energies (24 atoms, 3×3×3 k-mesh, bands at 9 k-points): 20 s on 32 vCPUs (AMD EPYC).", "r²SCAN single point (24 atoms, 3×3×3 k-mesh): 10 s on 4 vCPUs (AMD EPYC).", "r²SCAN single point (24 atoms, 90 k-points): 9 s on 16 vCPUs (AMD EPYC).", "r²SCAN single point with band energies, 3 runs (24 atoms, 3×3×3 k-mesh): from 10 s (bands at 26 k-points) to 16 s (bands at 55 k-points) on 16 vCPUs (AMD EPYC), summing to 36 s.", "r²SCAN+SOC single point with band energies (24 atoms, 3×3×3 k-mesh, with a search for the band edges over many further k-points): 18 s on 16 vCPUs (AMD EPYC).", "Together these used 28 vCPU-minutes.", "Of these, the runs added for a study of the band edges with spin–orbit coupling (methods run: r²SCAN, r²SCAN+SOC) used 17 vCPU-minutes.", "A calculation may also rest on runs that weren't added for it."]}}